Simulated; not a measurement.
{"material": "P6₃/mmc NbSe₂(0001) on R-3m RbErS₂(0001)", "family": "metals on semiconductors and insulators", "design": {"substrate": "RbErS2", "film": "NbSe2", "fit": 1}, "method": "One abrupt interface between two stoichiometric slabs in vacuum, at 0 K, with the film strained to the substrate. Indices are on the axes of each space group's standard setting. Each crystal was relaxed beforehand in r²SCAN+rVV10 in VASP. The learned potential PET-MAD ranked its faces and endings, and with D3 chose the arrangement, and but for magnetic metals and some other magnets set the film's thinning and inner displacements and each slab's far face, which DFT holds as they are. r²SCAN+rVV10 in our DFT code (PAW, 480 eV, dipole correction) relaxed up to 6 Å on each side of the interface, and the same atoms of each slab alone, for up to three pairs of endings. The values are those of the pair with the highest work of separation less the cost of its two cuts, which is the potential's less what the bare slabs gain in DFT. Band edges are those of the unstrained bulk crystals in HSE06, plus any spin–orbit shift from r²SCAN in VASP, lined up by the atoms' potentials in each slab's middle, and followed to the interface along any field there.", "check_against_measurements": {"summary": "The barriers were compared with published measurements on 249 pairs, whatever face was measured and with a pair's two barriers related by its measured gap, and were 0.45 eV off for electrons and 0.53 for holes (root mean square), with the largest misses on wide gaps. Their differences between two substrates under one metal beat predicting none, though for electrons only narrowly without the gaps of over 5 eV, but those between two metals on one substrate didn't: they were 0.44 eV off against 0.38, though 70% of those measured at 0.2 eV or more had the right sign. The works were compared with those of 62 pairs, mostly from liquid drops on ceramics or glass and then raised by 28% (the median by which the solid metals' calculated surface energies exceed their liquids' measured surface tensions), and were 0.76 J/m² too high on average, most of all on nitrides, SiC and diamond, and their differences were worse than predicting none (1.04 against 0.54 J/m²). The dipole is unchecked. Where two metals' barriers were calculated to differ by 0.65 eV or more, the measured difference was typically a third of that, so a ranking of metals is the calculation's, and may not hold in real contacts. The 25 electron barriers that were calculated at 0.6 eV or less, with 1.5 eV or more for holes, were 0.5 eV too low on average. About a fifth of the library was added after this comparison: most of its magnets, ordered alloys and semimetals, every crystal of over 24 atoms, and those with Pr, Nd or a noble gas. Eleven electron barriers with those metals, seven of them Cr's, were then 0.77 eV off, or 0.43 without Cr on BN, which was 2.2 eV too low. Three more were stopped unfinished.", "properties": {"electron barrier": {"bar": "missed, with an error in a change of substrate of 0.63 eV, against a bar of 0.40 and 1.31 for predicting no change", "least_change_taken_as_resolved": "0.65 eV"}, "hole barrier": {"bar": "missed, with an error in a change of substrate of 0.80 eV, against a bar of 0.40 and 1.71 for predicting no change", "least_change_taken_as_resolved": "0.8 eV"}}, "failed": {"a barrier's change between two metals on one substrate": "an error of 0.44 eV, against a bar of 0.40 and 0.38 for predicting no change", "work of separation": "an error in a change of 1.04 J/m², against a bar of 0.45 and 0.54 for predicting no change"}}, "known_limit": "Against measurements of liquid metals on crystals with a gap, this method's works of separation did worse than predicting no change. They are those of ideal, clean faces, and can be many times the measured ones, above all on diamond, SiC and nitrides. Where our DFT code holds a lanthanide's 4f shell in the core, it uses pslibrary's PAW files with an added f projector. That projector was set by agreement with VASP, so a repeat in VASP isn't wholly independent.", "warnings": ["The 4f electrons of Er are held in the core, as for a trivalent atom, by pslibrary's PAW files with an added f projector that was set by agreement with VASP.", "Nothing tests how far the two crystals would react in time, or whether this interface could be grown. Other faces, endings or oxygen contents can give very different values."], "caution": "Some of these results are doubtful; see the notes after them.", "substrate": {"formula": "RbErS2", "space_group": "R-3m", "lattice_lengths_A": [3.999, 3.999, 22.825], "face": "(0001)", "cells_in_the_ending": 2, "outer_planes_before_relaxing": "Rb, S₂ at 2.3 Å", "on_the_relaxed_bare_face": "each element's outermost atom lies at a depth of 0.0 Å for Rb, 2.0 Å for S and 3.5 Å for Er", "hse06_gap_eV": 3.16, "r2scan_rvv10_gap_without_spin_orbit_coupling_eV": 2.63, "spin_orbit_coupling_included": true, "bare_ionisation_energy_eV": 2.02, "bare_electron_affinity_eV": -1.14}, "film": {"formula": "NbSe2", "space_group": "P6_3/mmc", "lattice_lengths_A": [3.467, 3.467, 12.687], "face": "(0001)", "cells_in_the_ending": 1, "outer_planes_before_relaxing": "Se, Nb at 1.7 Å", "on_the_relaxed_bare_face": "each element's outermost atom lies at a depth of 0.0 Å for Se and 1.7 Å for Nb", "note": "The lattice lengths are the unstrained crystal's, and the bare levels the strained film's.", "bare_work_function_eV": 5.78}, "fit": "8 cells of NbSe₂(0001) on 6 of RbErS₂(0001), with [11-20] along [1-100], in 83.1 Å² and 120 atoms; the film is strained by −0.1% and −0.1% in the plane and +0.2% along its normal", "values": {"electron_barrier_eV": 2.89, "hole_barrier_eV": 0.28, "work_of_separation_J_per_m2": 0.5, "shortest_distance_across_A": 3.32, "interface_dipole_eV": 4.03}, "standard_errors": {"electron_barrier_eV": 0.2, "hole_barrier_eV": 0.2, "interface_dipole_eV": 0.2}, "definitions": {"electron_barrier_eV": "The substrate's conduction edge less the Fermi level.", "hole_barrier_eV": "The Fermi level less the substrate's valence edge.", "work_of_separation_J_per_m2": "The energy to part the interface into two relaxed slabs, with the film still strained.", "shortest_distance_across_A": "The shortest distance between an atom of the substrate and one of the film.", "interface_dipole_eV": "How far joining raises the film's levels against the substrate's, from where a common vacuum level puts them.", "standard_errors": "Rough allowances for tied endings, a field in a slab, charge in r²SCAN's bands or a semimetal's gap on the k-mesh. They aren't statistical, and leave out the method's own error."}, "search": ["the learned potential PET-MAD, with D3's dispersion, relaxed 32 placings, and has a work of separation of 0.64 J/m² for this one", "RbErS₂(0001) is made neutral by a partly filled outer plane, and ends, before relaxing and in 2 cells of its face, in Rb, S₂ at 2.3 Å", "NbSe₂ ends, before relaxing and in one cell of its face, in Se, Nb at 1.7 Å", "the potential has no spin, and was given Y in place of Er"], "other_endings": [], "bonding": "shortest distance across 3.32 Å (Se–Rb, the film's atom first); contacts within 1.17 times their covalent radii and 0.7 Å of both atoms' shortest: Se–Rb 8.4 per nm² at 3.32–3.92 Å", "structure": {"cell_A": [[-5.999, -3.463, 0.0], [5.999, -10.39, 0.0], [0.0, 0.0, 48.0]], "symbols": "Rb S S Er Er S S Rb Rb S S Er Er S S Rb Rb S S Er Er S S Rb Rb S S Er Er S S Rb Rb S S Er Er S S Rb Rb S S Er Er S S Rb Rb S S Er Er S S Rb Rb S S Er Er S S Rb Rb S S Er Er S S Rb Se Nb Se Se Nb Se Se Nb Se Se Nb Se Se Nb Se Se Nb Se Se Nb Se Se Nb Se Se Nb Se Se Nb Se Se Nb Se Se Nb Se Se Nb Se Se Nb Se Se Nb Se Se Nb Se", "substrate_atoms": 72, "positions_from_the_learned_potential_A": [[-0.02, -6.94, 6.5], [-2.0, -8.08, 8.59], [-0.01, -4.62, 8.57], [2.01, -5.77, 10.04], [-2.02, -5.78, 10.08], [0.01, -6.92, 11.56], [1.98, -3.47, 11.56], [-0.0, -4.62, 13.88], [-2.0, -8.08, 13.88], [-2.0, -5.77, 16.23], [2.0, -5.77, 16.23], [2.0, -3.46, 17.69], [-0.0, -6.93, 17.69], [0.0, -4.62, 19.15], [-2.0, -8.08, 19.15], [2.0, -5.77, 21.49], [-2.0, -5.77, 21.49], [-0.01, -6.92, 23.71], [-3.99, -6.91, 23.73], [-2.0, -8.09, 25.29], [0.01, -4.61, 25.28], [2.01, -5.77, 26.68], [-1.98, -5.79, 26.73], [0.19, -6.89, 28.96], [-2.02, -3.48, 6.5], [-4.0, -4.62, 8.59], [3.99, -11.55, 8.57], [0.01, -2.3, 10.04], [1.98, -12.71, 10.08], [-1.99, -3.46, 11.56], [5.98, -10.4, 11.56], [-2.0, -1.15, 13.88], [-4.0, -4.62, 13.88], [-4.0, -2.31, 16.23], [-0.0, -2.31, 16.23], [-0.0, -0.0, 17.69], [-2.0, -3.46, 17.69], [-2.0, -1.15, 19.15], [-4.0, -4.62, 19.15], [-0.0, -2.31, 21.49], [-4.0, -2.31, 21.49], [-2.02, -3.48, 23.74], [-5.99, -3.47, 23.74], [-4.03, -4.64, 25.32], [-1.99, -1.16, 25.28], [-0.03, -2.33, 26.75], [1.98, -12.68, 26.74], [-2.28, -3.63, 28.98], [1.98, -10.4, 6.5], [-0.0, -11.54, 8.59], [1.99, -8.08, 8.57], [4.01, -9.23, 10.04], [-0.02, -9.25, 10.08], [2.01, -10.38, 11.56], [3.98, -6.93, 11.56], [2.0, -8.08, 13.88], [-0.0, -11.54, 13.88], [-0.0, -9.24, 16.23], [4.0, -9.24, 16.23], [4.0, -6.93, 17.69], [2.0, -10.39, 17.69], [2.0, -8.08, 19.15], [0.0, -11.54, 19.15], [4.0, -9.24, 21.49], [-0.0, -9.24, 21.49], [1.99, -10.4, 23.72], [-1.98, -10.38, 23.72], [-0.02, -11.55, 25.3], [2.02, -8.08, 25.25], [3.99, -9.23, 26.7], [0.02, -9.22, 26.72], [2.07, -10.33, 28.97], [-0.16, -11.98, 41.5], [-5.16, -3.32, 39.83], [-0.16, -11.98, 38.18], [4.84, -10.21, 35.24], [-5.17, -3.32, 33.59], [4.84, -10.24, 31.9], [-0.16, -8.51, 41.5], [0.84, -10.24, 39.83], [-0.16, -8.51, 38.18], [-1.15, -10.24, 35.22], [0.83, -10.25, 33.56], [-1.15, -10.22, 31.89], [2.84, -10.25, 41.5], [-2.16, -1.59, 39.83], [2.83, -10.25, 38.18], [1.84, -11.96, 35.22], [-2.14, -1.55, 33.61], [1.86, -12.0, 31.92], [2.84, -6.78, 41.5], [3.84, -8.51, 39.83], [2.83, -6.78, 38.18], [1.85, -8.51, 35.2], [3.86, -8.49, 33.56], [1.84, -8.48, 31.9], [-3.16, -6.78, 41.5], [-2.16, -8.51, 39.83], [-3.16, -6.78, 38.18], [1.85, -5.05, 35.26], [-2.18, -8.52, 33.59], [1.84, -5.03, 31.91], [-3.16, -3.32, 41.5], [-2.16, -5.05, 39.83], [-3.16, -3.32, 38.18], [-4.16, -5.01, 35.28], [-2.18, -5.04, 33.65], [-4.14, -5.03, 31.93], [-0.16, -5.05, 41.5], [0.84, -6.78, 39.83], [-0.16, -5.05, 38.18], [-1.15, -6.79, 35.24], [0.86, -6.76, 33.59], [-1.19, -6.75, 31.97], [-0.16, -1.59, 41.5], [0.84, -3.32, 39.83], [-0.16, -1.59, 38.18], [-1.14, -3.29, 35.25], [0.91, -3.29, 33.63], [-1.11, -3.3, 32.02]], "relaxed_positions_A": [[-0.02, -6.94, 6.5], [-2.0, -8.08, 8.59], [-0.01, -4.62, 8.57], [2.01, -5.77, 10.04], [-2.02, -5.78, 10.08], [0.01, -6.92, 11.56], [1.98, -3.47, 11.56], [0.0, -4.62, 13.88], [-2.0, -8.08, 13.88], [-2.0, -5.77, 16.23], [2.0, -5.77, 16.23], [2.0, -3.46, 17.69], [0.0, -6.93, 17.69], [0.0, -4.62, 19.15], [-2.0, -8.08, 19.15], [2.0, -5.77, 21.49], [-2.0, -5.77, 21.49], [-0.0, -6.93, 23.8], [-3.99, -6.92, 23.82], [-1.99, -8.09, 25.31], [0.01, -4.61, 25.3], [2.02, -5.78, 26.68], [-1.98, -5.79, 26.73], [0.18, -6.88, 28.96], [-2.02, -3.48, 6.5], [-4.0, -4.62, 8.59], [3.99, -11.55, 8.57], [0.01, -2.3, 10.04], [1.98, -12.71, 10.08], [-1.99, -3.46, 11.56], [5.98, -10.4, 11.56], [-2.0, -1.15, 13.88], [-4.0, -4.62, 13.88], [-4.0, -2.31, 16.23], [0.0, -2.31, 16.23], [0.0, 0.0, 17.69], [-2.0, -3.46, 17.69], [-2.0, -1.15, 19.15], [-4.0, -4.62, 19.15], [0.0, -2.31, 21.49], [-4.0, -2.31, 21.49], [-2.02, -3.48, 23.83], [-5.99, -3.47, 23.83], [-4.02, -4.64, 25.34], [-1.99, -1.16, 25.3], [-0.03, -2.33, 26.75], [1.99, -12.69, 26.72], [-2.27, -3.6, 28.98], [1.98, -10.4, 6.5], [-0.0, -11.54, 8.59], [1.99, -8.08, 8.57], [4.01, -9.23, 10.04], [-0.02, -9.25, 10.08], [2.01, -10.38, 11.56], [3.98, -6.93, 11.56], [2.0, -8.08, 13.88], [0.0, -11.54, 13.88], [0.0, -9.24, 16.23], [4.0, -9.24, 16.23], [4.0, -6.93, 17.69], [2.0, -10.39, 17.69], [2.0, -8.08, 19.15], [0.0, -11.54, 19.15], [4.0, -9.24, 21.49], [0.0, -9.24, 21.49], [2.0, -10.4, 23.81], [-1.98, -10.38, 23.8], [-0.01, -11.55, 25.32], [2.02, -8.08, 25.27], [3.99, -9.23, 26.7], [0.03, -9.22, 26.72], [2.05, -10.36, 28.96], [-0.15, -11.96, 41.65], [-5.15, -3.3, 39.98], [-0.15, -11.96, 38.33], [4.85, -10.2, 35.31], [-5.14, -3.35, 33.67], [4.85, -10.23, 31.99], [-0.15, -8.5, 41.65], [0.85, -10.23, 39.98], [-0.15, -8.5, 38.33], [-1.14, -10.24, 35.26], [0.9, -10.17, 33.65], [-1.15, -10.22, 32.0], [2.85, -10.23, 41.65], [-2.15, -1.57, 39.98], [2.85, -10.23, 38.33], [1.83, -11.96, 35.3], [-2.16, -1.52, 33.69], [1.84, -11.99, 32.01], [2.85, -6.77, 41.65], [3.85, -8.5, 39.98], [2.85, -6.77, 38.33], [1.85, -8.5, 35.34], [3.78, -8.51, 33.65], [1.84, -8.47, 31.93], [-3.15, -6.77, 41.65], [-2.15, -8.5, 39.98], [-3.15, -6.77, 38.33], [1.84, -5.05, 35.32], [-2.19, -8.47, 33.67], [1.83, -5.02, 32.0], [-3.15, -3.3, 41.65], [-2.15, -5.03, 39.98], [-3.15, -3.3, 38.33], [-4.16, -5.02, 35.39], [-2.23, -5.05, 33.71], [-4.15, -5.04, 31.96], [-0.15, -5.03, 41.65], [0.85, -6.77, 39.98], [-0.15, -5.03, 38.33], [-1.14, -6.77, 35.31], [0.88, -6.8, 33.67], [-1.17, -6.74, 32.03], [-0.15, -1.57, 41.65], [0.85, -3.3, 39.98], [-0.15, -1.57, 38.33], [-1.15, -3.3, 35.31], [0.91, -3.24, 33.69], [-1.13, -3.3, 32.08]], "largest_force_eV_per_A": 0.026}, "notes_on_the_results": {"warnings": ["Alone, the slab of RbErS₂ has states deep in its gap, as a face that isn't fully reconstructed does. Its bare levels, the dipole and the work may therefore be far from a real surface's, and so may the line-up where the crystals hardly bond.", "The Fermi level has reached r²SCAN's own valence band, whose carriers hold it back, so the barriers are less sure. The edges are read just behind the relaxed atoms."]}, "run_times": ["structure search with the learned potential PET-MAD and D3 (120 atoms): 102 s on 16 vCPUs (Intel Xeon).", "r²SCAN+rVV10 potentials and edges of a bulk crystal in our DFT code (4 atoms): 11 s on 16 vCPUs (Intel Xeon).", "HSE06 band edges of a bulk crystal in our DFT code (4 atoms): 19 s on 16 vCPUs (AMD EPYC).", "r²SCAN+rVV10 relaxation of a slab in our DFT code, 3 runs (48 to 120 atoms): 91 to 2,373 s each on 16 vCPUs (Intel Xeon).", "r²SCAN+rVV10 single point of a slab in our DFT code (120 atoms): 219 s on 60 vCPUs (AMD EPYC).", "r²SCAN+rVV10 single point of a slab in our DFT code, 2 runs (48 to 72 atoms): 96 to 199 s each on 16 vCPUs (Intel Xeon)."]}